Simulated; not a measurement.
{"formula": "InTa2Te4", "space_group": "Imm2", "property": "Bader charges", "method": {"name": "r²SCAN+rVV10, with Bader's analysis of the density", "program": "our DFT code", "known_error": "In our tests on over 100 crystals, our DFT code's and VASP's mean charges of an element differed by 0.01 e in the median, and by about 0.3 e at most, in perchlorates, where our DFT code's match a calculation with all the electrons."}, "notes": ["A Bader charge is not an oxidation state: in a salt it's usually smaller, and in an alloy it also counts how the atoms share the space.", "Our own script averages the atoms' charges, and gives any maximum of the density on a bond between two like atoms of a non-metal or metalloid to those atoms.", "Electrons between the atoms, as in an electride, count as an atom's unless the density has a maximum there.", "The values leave out spin–orbit coupling."], "values": {"mean_charges_e": {"In": 0.54, "Ta": 1.24, "Te": -0.76}, "mean_basin_volumes_Å3": {"In": 30.6, "Ta": 16.4, "Te": 34.6}}, "structure": {"cell": {"a": 3.719, "b": 17.239, "c": 6.423}, "sites": [["In", "2a", 0, 0, 0], ["Ta", "4d", 0, 0.2502, 0.0067], ["Te", "4d", 0, 0.1459, 0.672], ["Te", "4d", 0, 0.3533, 0.6742]], "relaxed_in": "r²SCAN+rVV10", "starting_structure": "a guess, made by putting other elements into another crystal's structure, and relaxing or resizing it with learned potentials"}, "ground_state": {"method": "r²SCAN+rVV10", "program": "our DFT code", "energy_above_hull_meV_per_atom": 94, "magnetic_order": "none"}, "run_times": {"this_property": ["Our DFT code, r²SCAN+rVV10 single point with Bader charges (7 atoms, 480 k-points): 38 s on 4 vCPUs (AMD EPYC)."]}}